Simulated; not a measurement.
{"property": "nucleation of a metal on a surface: a small cluster, flat against heaped", "metal": "Cu", "atoms": 6, "substrate": "a free monolayer of MoS₂, with one top S in 16 missing", "series": ["Cu clusters on a free monolayer of MoS₂, with one top S in 16 missing, by the number of atoms", "Clusters of 6 atoms on a free monolayer of MoS₂, with one top S in 16 missing, by the metal", "Clusters of 6 Cu atoms, by the substrate"], "slab": "The sheet has the bulk crystal's lattice, and one atom is held so that it can't drift. Its cell has 47 atoms.", "method": "Plane-wave PAW DFT, with a dipole correction, a 2×2 k-mesh and 0.03 eV of Gaussian smearing, from which the energies are extrapolated to none. r²SCAN+rVV10 (cutoff 450 eV) chose the structures. PBEsol (420 eV) and rev-vdW-DF2 (420 eV) relaxed those again wherever they give a value, with no wider search. All are on r²SCAN+rVV10's lattice. HSE06+D3(BJ) (420 eV) gives single points on r²SCAN+rVV10's structures. In the DFT code each final energy had a search for lower electronic states with collinear spins, which doesn't try every magnetic order. There is no spin–orbit, zero-point or thermal term, and no vibrations were calculated. The free atom is in each method's lowest state, which needn't be the real atom's.", "search": "The learned potentials PET-MAD-S v1.6.0 and PET-OMat-S v1.0.0 (with D3) and a third one relaxed 490 random, grown and altered starts, and any that split or came within 4.3 Å of its periodic image was dropped. r²SCAN+rVV10 at 450 eV on a 1×1 k-mesh shifted off Γ began to relax 21 of their low structures, and went on with 6, of which 2 had the full settings. A potential also chose some of the relaxations' steps, but every structure here ends on DFT's own forces (at most 0.06 eV/Å, or 0.08 in the other relaxed methods).", "definitions": "A cluster is heaped if an atom sits on top of others, or stands over 1.2 Å above one and clearly further from the slab, so an upright one counts. Any other is called flat, and can be tilted, puckered or even three-dimensional. Either may be a saddle. One under which a bond of the slab has parted counts apart, as reacted. Reactions, alloying and defects weren't searched for. But for their difference, the energies are of the lower of flat and heaped, and a positive binding is a gain.", "known_errors": "This method missed our own marks against measurements. In r²SCAN+rVV10, dimers' binding on metals had a median error of 47% (0.09 eV; always guessing the measured median gives 34%), too strong in 6 of 14, with the right sign in 10 of 11 changes over 0.1 eV. Lone atoms' binding, nearly all on metals, had a median error of 26% (0.53 eV; always guessing the measured median gives 15%), too strong in 21 of 26, with the right sign in 48 of 62 changes over 0.1 eV. Whether the flat cluster of six is the lower gave the observed wetting in 50 of 59 pairs, and wrongly said 'wets' in 9 and 'does not wet' in 0, while guessing that metals alone are wetted gets 50. No nitride, silica or passivated face was among these. A search of twice the effort from another seed, on 25 random pairs of this sort, ended over 0.1 eV lower for 8 of 129 structures and as much higher for 1 (by at most 1.2 eV, or 11% of that one's binding against free atoms). It found 6 forms that the first hadn't, and missed 3. With a denser mesh (and a metal one layer thicker) or a wider sheet, the binding per atom of 12 clusters of four against free atoms moved by at most 0.09 eV (2%). Heaped less flat moved by at most 0.11 eV (10% of its mean size), but for one case whose new search missed the lowest heap, by 2.0 eV.", "doubts": ["The lone adatom sits in the cell's one vacancy, so a binding against lone adatoms or smaller clusters sets one cluster on one vacancy against parts that each have their own. It's far weaker than the binding of an atom that arrives over the perfect sheet, and a negative value doesn't mean that the atoms repel."], "note": "Its flat form's atoms differ in height by 1.5 Å, so that form isn't a level layer.", "energies_eV": {"heaped less flat, for the whole cluster (positive if flat is lower)": {"r²SCAN+rVV10": -1.33, "PBEsol": -1.2, "rev-vdW-DF2": -1.11, "HSE06+D3(BJ)": -1.31}, "binding per atom, against lone adatoms": {"r²SCAN+rVV10": -0.28, "PBEsol": -0.24, "rev-vdW-DF2": -0.29, "HSE06+D3(BJ)": -0.57}, "binding of the last atom, against a lone adatom": {"r²SCAN+rVV10": -0.06, "PBEsol": -0.08, "rev-vdW-DF2": -0.12}, "energy per atom over the bulk metal": {"r²SCAN+rVV10": 1.11, "PBEsol": 1.05, "rev-vdW-DF2": 1.0}, "binding per atom, against free atoms": {"r²SCAN+rVV10": 3.03, "PBEsol": 3.03, "rev-vdW-DF2": 2.59, "HSE06+D3(BJ)": 2.72}, "binding against two clusters, of 4 and 2 atoms": {"r²SCAN+rVV10": -0.13, "PBEsol": 0.03, "rev-vdW-DF2": 0.17, "HSE06+D3(BJ)": -0.65}, "binding against two clusters, of 3 and 3 atoms": {"r²SCAN+rVV10": 0.03, "PBEsol": 0.13, "rev-vdW-DF2": 0.08}}, "agreement_on_the_sign": {"heaped less flat, for the whole cluster (positive if flat is lower)": "all 4 methods agree", "binding per atom, against lone adatoms": "all 4 methods agree"}, "structures_in_r²SCAN+rVV10": {"surface_cell_ang": [[12.69, 0.0], [-6.35, 10.99]], "flat": {"shape": "three-dimensional", "raised_atoms": 0, "distances_between_neighbours_ang": [2.3, 2.33, 2.35, 2.37, 2.39, 2.4, 2.4, 2.52, 2.53], "each_atom's_nearest_in_the_slab_ang": ["S 2.31", "S 2.32, S 2.57, Mo 2.60", "S 2.26, S 2.42", "S 2.35", "S 2.25, S 2.30", "S 2.28"], "heights_over_the_clean_slab's_highest_atom_but_H_ang": [1.75, 0.61, 1.52, 2.1, 0.73, 1.77], "largest_move_of_a_slab_atom_but_H_ang": 0.24, "bader_charge_e": 1.09, "atoms'_Hirshfeld_moments_muB": [0.0, 0.0, 0.0, 0.0, 0.0, 0.0], "moment_of_the_cell_muB": 0.0, "highest_filled_and_lowest_empty_level_on_the_mesh_from_the_vacuum_eV": [-4.68, -4.25], "binding_within_the_cluster_lifted_off_and_frozen_eV": 10.98, "binding_of_that_frozen_cluster_to_the_slab_eV": 5.87, "distance_to_its_periodic_image_ang": 6.7, "atoms_from_its_middle_ang": ["Cu 0.15 1.26 0.33", "Cu -1.75 0.34 -0.80", "Cu 1.98 -0.46 0.11", "Cu -0.23 -1.00 0.69", "Cu -1.50 2.62 -0.68", "Cu 1.36 -2.76 0.36"], "nearest_slab_atoms_ang": ["S -3.07 4.06 -1.41", "S 3.28 -1.41 -1.47", "S 1.63 -4.13 -1.45", "S 0.07 4.14 -1.40", "S 1.62 1.35 -1.45", "S -3.11 -1.39 -1.53", "S -0.08 -1.42 -1.62", "Mo -1.59 -0.56 -3.24", "Mo -0.02 2.32 -3.01", "Mo -3.01 2.23 -3.02", "S -4.60 1.28 -1.50", "Mo 1.63 -0.53 -3.03", "Mo -1.51 5.00 -3.01"]}, "heaped": {"shape": "three-dimensional", "raised_atoms": 1, "distances_between_neighbours_ang": [2.36, 2.36, 2.37, 2.37, 2.38, 2.38, 2.41, 2.41, 2.42, 2.42, 2.45, 2.72], "each_atom's_nearest_in_the_slab_ang": ["Mo 2.62, Mo 2.62, Mo 2.62", "S 2.24, S 2.26", "S 3.91", "S 2.22", "S 2.24, S 2.26", "S 2.22"], "heights_over_the_clean_slab's_highest_atom_but_H_ang": [0.23, 1.39, 2.65, 1.7, 1.39, 1.7], "largest_move_of_a_slab_atom_but_H_ang": 0.23, "bader_charge_e": 0.85, "atoms'_Hirshfeld_moments_muB": [0.2, 0.1, 0.0, 0.1, 0.1, 0.1], "moment_of_the_cell_muB": 2.0, "highest_filled_and_lowest_empty_level_on_the_mesh_from_the_vacuum_eV": [-4.48, -4.12], "binding_within_the_cluster_lifted_off_and_frozen_eV": 12.07, "binding_of_that_frozen_cluster_to_the_slab_eV": 6.11, "distance_to_its_periodic_image_ang": 8.9, "atoms_from_its_middle_ang": ["Cu -0.07 -0.04 -1.28", "Cu 0.06 -2.15 -0.12", "Cu -0.36 -0.21 1.14", "Cu 1.79 -0.54 0.19", "Cu -1.84 1.13 -0.12", "Cu 0.42 1.82 0.19"], "nearest_slab_atoms_ang": ["S 1.48 2.70 -1.55", "S 3.08 -0.07 -1.55", "S 1.58 -2.88 -1.60", "S -1.70 2.81 -1.60", "S -1.62 -2.80 -1.50", "S -3.24 0.00 -1.50", "Mo -1.67 0.92 -3.12", "Mo -0.04 -1.90 -3.12", "Mo 1.53 0.88 -3.14", "S -0.08 -0.04 -4.62"]}}, "states_in_HSE06+D3(BJ)": {"flat": {"moment_of_the_cell_muB": 0.0, "highest_filled_and_lowest_empty_level_on_the_mesh_from_the_vacuum_eV": [-4.89, -3.99]}, "heaped": {"moment_of_the_cell_muB": 2.0, "highest_filled_and_lowest_empty_level_on_the_mesh_from_the_vacuum_eV": [-4.54, -3.79]}, "clean slab": {"band_edges_from_the_vacuum_on_a_3x3_mesh_through_Gamma_eV": [-6.25, -4.62]}, "D3's_part_of_heaped_less_flat_which_can_jump_with_coordination_eV": 0.05}, "lone_adatom": {"binding_against_the_free_atom_eV": {"r²SCAN+rVV10": 3.31, "PBEsol": 3.27, "rev-vdW-DF2": 2.89, "HSE06+D3(BJ)": 3.29}, "in_r²SCAN+rVV10": {"each_atom's_nearest_in_the_slab_ang": ["Mo 2.59, Mo 2.59, Mo 2.59"], "heights_over_the_clean_slab's_highest_atom_but_H_ang": [0.21], "largest_move_of_a_slab_atom_but_H_ang": 0.13, "bader_charge_e": 0.11, "atoms'_Hirshfeld_moments_muB": [0.1], "moment_of_the_cell_muB": 1.0, "highest_filled_and_lowest_empty_level_on_the_mesh_from_the_vacuum_eV": [-5.05, -4.72]}}, "free_atom's_unpaired_electrons": {"r²SCAN+rVV10": 1.0, "PBEsol": 1.0, "rev-vdW-DF2": 1.0, "HSE06+D3(BJ)": 1.0}, "bulk_metal_cohesive_energy_eV": {"r²SCAN+rVV10": 4.14, "PBEsol": 4.08, "rev-vdW-DF2": 3.6}, "clean_slab_in_r²SCAN+rVV10": {"band_edges_from_the_vacuum_on_a_3x3_mesh_through_Gamma_eV": [-6.02, -4.85]}, "other_runs": "Those of the lone adatom, the clean slab and the other references are in this pair's record of two atoms, and each smaller cluster's in its own.", "run_times": ["relaxations with a learned potential, and not DFT, 5 runs (53 atoms): 1 to 19 s each on one shared H100.", "search for a cluster's structures on the learned potential PET-MAD-S v1.6.0 (53 atoms): 561 s on 8 vCPUs (AMD EPYC).", "search for a cluster's structures on the learned potential PET-OMat-S v1.0.0 (53 atoms): 199 s on 8 vCPUs (AMD EPYC).", "r²SCAN+rVV10 points of a first look at a cluster, in the DFT code, 10 runs (53 atoms): 65 to 133 s each on 8 vCPUs (AMD EPYC).", "r²SCAN+rVV10 points of a first look at a cluster (first steps chosen on PET-MAD-S v1.6.0, corrected to them), in the DFT code, 6 runs (53 atoms): 73 to 134 s each on 8 vCPUs (AMD EPYC).", "r²SCAN+rVV10 points of a first look at a cluster (first steps chosen on PET-OMat-S v1.0.0, corrected to them), in the DFT code, 5 runs (53 atoms): 105 to 172 s each on 8 vCPUs (AMD EPYC).", "r²SCAN+rVV10 points that relax a cluster (first steps chosen on PET-OMat-S v1.0.0, corrected to them), in the DFT code (53 atoms): 135 s on 8 vCPUs (AMD EPYC).", "r²SCAN+rVV10 points that relax a cluster, in the DFT code, 3 runs (53 atoms): 102 to 618 s each on 8 vCPUs (AMD EPYC).", "r²SCAN+rVV10 points that relax a cluster (first steps chosen on PET-MAD-S v1.6.0, corrected to them), in the DFT code, 2 runs (53 atoms): 59 to 105 s each on 8 vCPUs (AMD EPYC).", "r²SCAN+rVV10 points that relax a cluster, with the search for lower states, in the DFT code (53 atoms): 273 s on 16 vCPUs (AMD EPYC).", "r²SCAN+rVV10 points that relax a cluster, with the search for lower states (first steps chosen on PET-MAD-S v1.6.0, corrected to them), in the DFT code (53 atoms): 389 s on 16 vCPUs (AMD EPYC).", "PBEsol points that relax a cluster, with the search for lower states, in the DFT code (53 atoms): 157 s on 16 vCPUs (AMD EPYC).", "rev-vdW-DF2 points that relax a cluster, with the search for lower states, in the DFT code (53 atoms): 146 s on 16 vCPUs (AMD EPYC).", "HSE06+D3(BJ) single point of a cluster on its slab, with the search for lower states, in the DFT code, 2 runs (53 atoms): 49 to 57 s each on one H200.", "r²SCAN+rVV10 single points of a cluster lifted off its slab, with the search for lower states, in the DFT code, 2 runs (6 atoms): 204 to 280 s each on 8 vCPUs (AMD EPYC).", "PBEsol points that relax a cluster, with the search for lower states (first steps chosen on PET-MAD-S v1.6.0, corrected to them), in the DFT code (53 atoms): 141 s on 16 vCPUs (AMD EPYC).", "rev-vdW-DF2 points that relax a cluster, with the search for lower states (first steps chosen on PET-MAD-S v1.6.0, corrected to them), in the DFT code (53 atoms): 270 s on 16 vCPUs (AMD EPYC)."]}